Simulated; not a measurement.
{"property": "cleavage with guests", "host": "GaN", "host_structure": "wurtzite", "plane": "(1 0 -1 0)", "guest": "Fe on Ga sites", "coverage": "1.51 per nm², which is 1 in 4 of the plane's own cells", "series": ["The cleavage of wurtzite GaN on (1 0 -1 0), with guests on Ga sites, 1 in 4 cells", "The cleavage of wurtzite GaN on (1 0 -1 0), with Fe on Ga sites"], "definition": "The guests lie in an ordered sheet at the cut. The work of separation is the energy to part the crystal at a cut, per unit area, and so is the sum of the two new faces' energies. The rigid one moves the two sides apart with no atom relaxed, and the traction is its slope with the opening. The relaxed work's change for each guest is the guest's energy on the new face less that in the crystal, which is the segregation energy in Rice and Wang's theory of embrittlement. A negative one weakens the crystal. The number of guests is fixed, as in a fast fracture, and every cell is neutral. The relaxed work takes them from their lowest form in the crystal to their lowest on a face, and the rigid one parts the crystal as it has relaxed around them. The rigid values are those of one cut. The cut one layer further along, or one that leaves the guests on the other half, can be weaker. Other defects of the same atoms in the crystal, such as an interstitial guest beside a vacancy, weren't searched, and may be lower. The z axis is the plane's normal, so a slab's upper face is (1 0 -1 0).", "method": "r²SCAN in VASP 6.6.1 (a patched build), on 64 sites that are 11.0 Å thick, in a cell of 8.22 × 8.22 Å at 78°, with about 12.5 Å of vacuum once they're apart. The learned potential PET-MAD ranked the plane's cuts, of which r²SCAN's lowest was taken, and searched the clean faces for a reconstruction in this cell. It then relaxed the guest from the faces' outermost Ga sites, and from each sort of Ga site in the crystal, in 87 relaxations. r²SCAN relaxed the lowest forms, and every value and structure here is DFT's. In the crystal the plane's lattice and the cell's lean were held, and its height relaxed on the coarser mesh, so the traction at no opening isn't quite zero. The guest started from 9 and 3 μB, which VASP spreads over all its valence electrons, so that its d shell gets under half. Proposed forms in which a layer peels off were left out, since in a metastable crystal they begin another phase. So were clean faces on which the search's heat or hard shakes had put an atom on another element's site, or sunk one metal below another, which takes diffusion. The slab's middle, with 16 of its atoms, was held as in the crystal. The rest was relaxed on 8 k-points, and the energy is on 15 k-points, with Gaussian smearing of 0.1 eV and, where its faces differ, a dipole correction. A relaxation had that only if the slab has a gap and its two vacuum levels differ by over 1 eV. The closed cell has the same points in the plane, and its cut was opened by lengthening its third vector, with fewer points along that as it opens. All values are from plane waves to 600 eV and the PAW datasets Ga_h, N_GW_new and Fe_sv_GW. Stresses were corrected for the basis's Pulay stress. Moments, parallel on each face, were tried on the atoms that lose bonds, in the rigid cut and in any low slab with a gap under 0.6 eV. A magnetic state is given if it's over 4 meV lower, so where moments are just setting in, a traction can be too high by a few per cent of the peak. PBEsol and r²SCAN+rVV10 repeated the key energies, and the traction at r²SCAN's peak, as single points on its structures, strained to their own lattices, but for r²SCAN+rVV10, which is on r²SCAN's. HSE06 repeated the relaxed work on the unstrained structures and 4 k-points, with r²SCAN's change to the finer mesh added. The other functionals had the starting moments of r²SCAN's magnetic states, and tried no others. Bader's charges are from critic2. Neighbours are listed out to 2.38 Å, or to 1.22 times the nearest one's distance if that is more, and gaps are those on the k-mesh. There is no spin–orbit coupling, zero-point motion or temperature.", "known_errors": "Values of this sort haven't been checked against measurements. In a few tests, a finer k-mesh, a thicker slab or single points in a second code, our DFT code, moved a guest's change in the relaxed work by about 0.01 eV, or under 1% of its cell's work. A harder search of 9 random cases moved none by over 0.01 eV. Those forms are included, but a face, or a guest on a site, may have a lower one too. The changes in the rigid work and the traction depend far more on the guest's form, and on how it lies to the cut: with N in AlN, two equally low forms give the first as 0.0 and −1.0 eV. ", "doubts": ["Some of these results are doubtful; see the notes after them."], "change_in_the_relaxed_work_eV_per_guest": {"r2SCAN": -0.25, "PBEsol": -0.28, "r2SCAN+rVV10": -0.25, "HSE06": -0.24}, "agreement_on_that_change": "The methods agree on the sign. They span 0.04 eV, or 16% of their mean size.", "change_in_the_relaxed_work_percent": {"r2SCAN": -1.6, "PBEsol": -1.9, "r2SCAN+rVV10": -1.4, "HSE06": -1.6}, "change_in_the_rigid_work_eV_per_guest": {"r2SCAN": -0.51, "PBEsol": -0.52, "r2SCAN+rVV10": -0.5}, "change_in_the_peak_traction_percent": {"r2SCAN": -2.7, "PBEsol": -2.6, "r2SCAN+rVV10": -2.4}, "agreement_on_the_traction's_change": "The methods agree on the sign. They span 0.3 percentage points, or 12% of their mean size.", "relaxed_work_of_separation_J_per_m2": {"with_guests": {"r2SCAN": 3.65, "PBEsol": 3.48, "r2SCAN+rVV10": 4.07, "HSE06": 3.53}, "clean": {"r2SCAN": 3.71, "PBEsol": 3.55, "r2SCAN+rVV10": 4.13, "HSE06": 3.58}}, "peak_traction_GPa": {"with_guests": {"r2SCAN": 36.4, "PBEsol": 35.1, "r2SCAN+rVV10": 37.6}, "clean": {"r2SCAN": 37.4, "PBEsol": 36.0, "r2SCAN+rVV10": 38.6}}, "cut": {"bonds_broken_in_the_cell": "8 Ga–N of 1.95 Å", "outermost_atoms": "4 Ga + 4 N on both faces", "gap_between_its_atomic_planes_ang": 1.84}, "perfect_crystal_r2SCAN": {"space_group": "P6_3mc (186)", "conventional_cell_to_which_the_indices_refer": {"a_ang": 3.187, "c_ang": 5.192, "gamma": 120.0}, "gap_eV": 2.31, "atoms": [{"element": "Ga", "neighbours_ang": "4 N at 1.950", "bader_charge_e": 1.63}, {"element": "N", "neighbours_ang": "4 Ga at 1.950", "bader_charge_e": -1.63}]}, "guest_in_the_crystal_r2SCAN": {"distance_from_the_cut's_middle_ang": 0.92, "neighbours_ang": "4 N at 1.967", "bader_charge_e": 1.52, "moment_muB": 3.89, "expansion_along_the_normal_ang": 0.01, "gap_eV": 1.93, "starts_on_the_coarser_mesh": [{"start": "one of the search's, from 9 μB on the guest", "ended": "as the one given"}, {"start": "one of the search's, from 3 μB on the guest", "energy_eV": 1.96, "distance_from_the_cut's_middle_ang": 0.92, "neighbours_ang": "4 N at 1.922", "moment_muB": 0.94}, {"start": "a shake of the best", "energy_eV": 0.0}], "structure": {"cell_ang": [[6.375, -5.192, 0.0], [6.375, 5.192, 0.0], [0.0, 0.0, 11.048]], "atoms_ang": ["Ga 0.000 -0.002 0.926", "N 0.000 -1.959 0.921", "Ga 1.594 -2.596 1.842", "N 1.595 -4.552 1.843", "Ga 1.594 0.000 3.685", "N 1.593 -1.956 3.681", "Ga 3.185 -2.595 4.602", "N 3.187 -4.551 4.604", "Ga 3.188 0.000 6.445", "N 3.185 -1.956 6.441", "Ga 4.779 -2.596 7.360", "N 4.781 -4.552 7.366", "Ga 4.779 0.001 9.206", "N 4.767 -1.952 9.196", "N 6.375 -4.565 10.129", "Ga 3.187 -0.002 0.922", "N 3.187 -1.958 0.920", "Ga 4.780 -2.597 1.844", "N 4.781 -4.553 1.844", "Ga 4.781 -0.001 3.684", "N 4.779 -1.956 3.685", "Ga 6.375 -2.595 4.601", "N 6.375 -4.552 4.605", "Ga 6.375 -0.001 6.445", "N 6.375 -1.957 6.443", "Ga 7.970 -2.596 7.360", "N 7.969 -4.552 7.366", "Ga 7.970 0.001 9.206", "N 7.983 -1.952 9.196", "Ga 9.564 -2.598 10.128", "N 9.561 -4.553 10.130", "Ga 6.375 0.000 0.925", "N 6.375 -1.952 0.937", "Ga 7.970 -2.597 1.844", "N 7.969 -4.553 1.844", "Ga 7.969 -0.001 3.684", "N 7.971 -1.956 3.685", "Ga 9.564 -2.595 4.602", "N 9.562 -4.551 4.604", "Ga 9.562 0.000 6.445", "N 9.565 -1.956 6.441", "Ga 11.156 -2.596 7.364", "N 11.156 -4.552 7.365", "Ga 11.154 -0.003 9.206", "N 11.157 -1.960 9.206", "Ga 12.750 -2.597 10.127", "N 12.750 -4.554 10.130", "Ga 9.562 -0.002 0.922", "N 9.562 -1.958 0.920", "Ga 11.156 -2.596 1.842", "N 11.154 -4.552 1.843", "Ga 11.156 0.000 3.685", "N 11.157 -1.956 3.681", "Ga 12.750 -2.596 4.602", "N 12.750 -4.552 4.604", "Ga 12.750 -0.001 6.446", "N 12.750 -1.957 6.443", "Ga 14.343 -2.596 7.364", "N 14.343 -4.552 7.365", "Ga 14.345 -0.003 9.206", "N 14.342 -1.960 9.206", "Ga 15.936 -2.598 10.128", "N 15.938 -4.553 10.130", "Fe 6.375 -2.597 10.126"]}}, "guest_on_a_face_r2SCAN": {"face": "upper", "height_over_the_host's_outermost_atom_ang": -0.06, "neighbours_ang": "1 N at 1.815, 2 N at 1.941", "bader_charge_e": 1.4, "moment_muB": 3.75, "slab_gap_eV": 1.09, "ionisation_energy_of_the_highest_filled_level_which_may_be_a_surface_state_eV": {"upper_face": 5.23, "lower_face": 5.52}, "moment_muB_per_cell": 5.0, "starts_on_the_coarser_mesh": [{"start": "one of the search's, from 9 μB on the guest", "ended": "as the one given"}, {"start": "one of the search's, from 3 μB on the guest", "energy_eV": 0.88, "face": "upper", "height_over_the_host's_outermost_atom_ang": -0.12, "neighbours_ang": "1 N at 1.728, 2 N at 1.878", "moment_muB": 1.02}, {"start": "one of the search's, from 9 μB on the guest", "energy_eV": 0.1, "face": "upper", "height_over_the_host's_outermost_atom_ang": -0.8, "neighbours_ang": "2 N at 1.891, 1 N at 1.974, 1 N at 2.063", "moment_muB": 3.84}, {"start": "a shake of the best", "energy_eV": 0.0}], "structure": {"cell_ang": [[6.375, -5.192, 0.0], [6.375, 5.192, 0.0], [0.0, 0.0, 21.7]], "atoms_ang": ["Ga 0.000 -0.171 6.526", "N 0.000 -1.967 6.282", "Ga 1.594 -2.587 7.080", "N 1.594 -4.539 7.155", "Ga 1.594 -0.026 9.057", "N 1.593 -1.971 9.022", "Ga 3.187 -2.597 9.930", "N 3.187 -4.552 9.930", "Ga 3.187 -0.001 11.771", "N 3.187 -1.956 11.771", "Ga 4.791 -2.616 12.666", "N 4.782 -4.565 12.674", "Ga 4.774 0.000 14.610", "N 4.765 -1.946 14.544", "N 6.375 -4.475 15.337", "Ga 3.187 -0.171 6.526", "N 3.187 -1.967 6.282", "Ga 4.781 -2.587 7.080", "N 4.781 -4.539 7.154", "Ga 4.781 -0.027 9.058", "N 4.781 -1.971 9.022", "Ga 6.375 -2.597 9.930", "N 6.375 -4.552 9.930", "Ga 6.375 -0.001 11.771", "N 6.375 -1.956 11.771", "Ga 7.959 -2.616 12.666", "N 7.968 -4.565 12.674", "Ga 7.975 0.000 14.610", "N 7.984 -1.946 14.544", "Ga 9.571 -2.763 15.167", "N 9.559 -4.561 15.420", "Ga 6.375 -0.171 6.526", "N 6.375 -1.967 6.282", "Ga 7.968 -2.587 7.080", "N 7.968 -4.539 7.154", "Ga 7.969 -0.027 9.058", "N 7.968 -1.971 9.022", "Ga 9.562 -2.597 9.930", "N 9.562 -4.552 9.930", "Ga 9.562 -0.001 11.771", "N 9.562 -1.956 11.771", "Ga 11.155 -2.618 12.642", "N 11.155 -4.563 12.678", "Ga 11.148 0.020 14.591", "N 11.168 -1.937 14.551", "Ga 12.749 -2.780 15.175", "N 12.749 -4.578 15.416", "Ga 9.562 -0.171 6.526", "N 9.562 -1.967 6.282", "Ga 11.156 -2.587 7.080", "N 11.156 -4.539 7.155", "Ga 11.156 -0.026 9.057", "N 11.156 -1.971 9.022", "Ga 12.749 -2.597 9.930", "N 12.749 -4.552 9.930", "Ga 12.749 -0.001 11.771", "N 12.749 -1.956 11.771", "Ga 14.344 -2.618 12.642", "N 14.343 -4.563 12.678", "Ga 14.351 0.020 14.591", "N 14.331 -1.937 14.551", "Ga 15.928 -2.763 15.167", "N 15.940 -4.561 15.420", "Fe 6.375 -2.660 15.362"]}}, "clean_slab_r2SCAN": {"slab_gap_eV": 1.92, "ionisation_energy_of_the_highest_filled_level_which_may_be_a_surface_state_eV": 5.81, "largest_move_from_the_crystal's_sites_ang": 0.32}, "rigid_opening_with_guests_r2SCAN": {"columns": ["opening_ang", "energy_J_per_m2", "traction_GPa", "gap_eV", "largest_moment_muB"], "rows": ["0 | 0.0 | 0.11 | 1.93 | 3.89", "0.25 | 0.481 | 31.7 | 1.85 | 3.9", "0.45 | 1.176 | 36.4 | 1.74 | 3.9", "0.65 | 1.883 | 34.1 | 1.51 | 3.88", "0.9 | 2.659 | 27.7 | 1.25 | 3.86", "1.4 | 3.691 | 14.6 | 0.89 | 3.82", "2.2 | 4.361 | 4.47 | 0.64 | 3.78", "apart | 4.655 | – | 0.67 | 3.76"]}, "rigid_opening_clean_r2SCAN": {"columns": ["opening_ang", "energy_J_per_m2", "traction_GPa", "gap_eV"], "rows": ["0 | 0.0 | 0.19 | 2.31", "0.25 | 0.491 | 32.5 | 2.12", "0.45 | 1.204 | 37.4 | 1.92", "0.65 | 1.931 | 35.0 | 1.71", "0.9 | 2.73 | 28.5 | 1.45", "1.4 | 3.792 | 15.0 | 1.02", "2.2 | 4.479 | 4.8 | 0.72", "apart | 4.778 | – | 0.74"]}, "notes_on_the_results": {"doubts": ["A trial of moments didn't converge, so a lower magnetic state may have been missed."]}, "run_times": ["r²SCAN relaxation of the crystal, in VASP (4 atoms): 266 s on 16 vCPUs (AMD EPYC).", "a search of cuts and their faces on the learned potential PET-MAD (16 atoms): 116 s on 16 vCPUs (AMD EPYC).", "r²SCAN relaxation of a slab, in VASP (16 atoms): 957 s on 16 vCPUs (AMD EPYC).", "r²SCAN relaxation of a slab, from a shake, in VASP (16 atoms): 682 s on 16 vCPUs (AMD EPYC).", "a search of faces in a wider cell on the learned potential PET-MAD (64 atoms): 796 s on 16 vCPUs (AMD EPYC).", "r²SCAN relaxation of a slab, in VASP, 6 runs (64 atoms): 1,325 to 9,250 s each on 32 vCPUs (AMD EPYC, Intel Xeon).", "r²SCAN relaxation of a slab, from a shake, in VASP, 2 runs (64 atoms): 5,684 to 12,233 s each on 32 vCPUs (AMD EPYC).", "a search of a guest's sites on the learned potential PET-MAD (64 atoms): 470 s on 16 vCPUs (AMD EPYC).", "r²SCAN single point of the closed cell, in VASP, 5 runs (64 atoms): 371 to 4,866 s each on 32 vCPUs (AMD EPYC, Intel Xeon).", "r²SCAN single point of a slab, in VASP, 6 runs (64 atoms): 1,349 to 8,305 s each on 32 vCPUs (AMD EPYC, Intel Xeon).", "r²SCAN single point of a partly opened cut, in VASP, 12 runs (64 atoms): 931 to 28,814 s each on 32 vCPUs (AMD EPYC, Intel Xeon).", "PBEsol relaxation of the crystal, in VASP (4 atoms): 34 s on 16 vCPUs (AMD EPYC).", "PBEsol single point of the closed cell, in VASP, 2 runs (64 atoms): 658 to 1,943 s each on 32 vCPUs (AMD EPYC).", "PBEsol single point of a slab, in VASP, 4 runs (64 atoms): 1,044 to 2,806 s each on 32 vCPUs (AMD EPYC, Intel Xeon).", "PBEsol single point of a partly opened cut, in VASP, 2 runs (64 atoms): 614 to 1,875 s each on 32 vCPUs (AMD EPYC).", "r²SCAN+rVV10 single point of the closed cell, in VASP, 2 runs (64 atoms): 1,183 to 5,086 s each on 32 vCPUs (AMD EPYC).", "r²SCAN+rVV10 single point of a slab, in VASP, 4 runs (64 atoms): 1,398 to 5,948 s each on 32 vCPUs (AMD EPYC).", "r²SCAN+rVV10 single point of a partly opened cut, in VASP, 2 runs (64 atoms): 1,674 to 4,847 s each on 32 vCPUs (Intel Xeon).", "HSE06 single point of the closed cell, in VASP, 2 runs (64 atoms): 3,722 to 30,714 s each on 32 vCPUs (AMD EPYC).", "HSE06 single point of a slab, in VASP, 2 runs (64 atoms): 10,898 to 26,306 s each on 32 vCPUs (AMD EPYC).", "r²SCAN trial of moments, in VASP, 4 runs (64 atoms): 3,480 to 6,771 s each on 32 vCPUs (AMD EPYC, Intel Xeon).", "r²SCAN relaxation of the crystal with its guest, in VASP, 3 runs (64 atoms): 2,396 to 7,021 s each on 32 vCPUs (AMD EPYC).", "r²SCAN relaxation of the crystal with its guest, from a shake, in VASP (64 atoms): 8,882 s on 32 vCPUs (AMD EPYC)."]}